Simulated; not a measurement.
{"material": "P6₃/mmc Lu(0001) on I-42d AgInTe₂(110)", "family": "metals on semiconductors and insulators", "design": {"substrate": "AgInTe2", "film": "Lu", "fit": 1}, "method": "One abrupt interface between two stoichiometric slabs in vacuum, at 0 K, with the film strained to the substrate. Indices are on the axes of each space group's standard setting. Each crystal was relaxed beforehand in r²SCAN+rVV10 in VASP. The learned potential PET-MAD ranked its faces and endings, and with D3 chose the arrangement, and but for magnetic metals and some other magnets set the film's thinning and inner displacements and each slab's far face, which DFT holds as they are. r²SCAN+rVV10 in our DFT code (PAW, 480 eV, dipole correction) relaxed up to 6 Å on each side of the interface, and the same atoms of each slab alone, for up to three pairs of endings. The values are those of the pair with the highest work of separation less the cost of its two cuts, which is the potential's less what the bare slabs gain in DFT. Band edges are those of the unstrained bulk crystals in HSE06, plus any spin–orbit shift from r²SCAN in VASP, lined up by the atoms' potentials in each slab's middle, and followed to the interface along any field there.", "check_against_measurements": {"summary": "The barriers were compared with published measurements on 249 pairs, whatever face was measured and with a pair's two barriers related by its measured gap, and were 0.45 eV off for electrons and 0.53 for holes (root mean square), with the largest misses on wide gaps. Their differences between two substrates under one metal beat predicting none, though for electrons only narrowly without the gaps of over 5 eV, but those between two metals on one substrate didn't: they were 0.44 eV off against 0.38, though 70% of those measured at 0.2 eV or more had the right sign. The works were compared with those of 62 pairs, mostly from liquid drops on ceramics or glass and then raised by 28% (the median by which the solid metals' calculated surface energies exceed their liquids' measured surface tensions), and were 0.76 J/m² too high on average, most of all on nitrides, SiC and diamond, and their differences were worse than predicting none (1.04 against 0.54 J/m²). The dipole is unchecked. Where two metals' barriers were calculated to differ by 0.65 eV or more, the measured difference was typically a third of that, so a ranking of metals is the calculation's, and may not hold in real contacts. The 25 electron barriers that were calculated at 0.6 eV or less, with 1.5 eV or more for holes, were 0.5 eV too low on average. About a fifth of the library was added after this comparison: most of its magnets, ordered alloys and semimetals, every crystal of over 24 atoms, and those with Pr, Nd or a noble gas. Eleven electron barriers with those metals, seven of them Cr's, were then 0.77 eV off, or 0.43 without Cr on BN, which was 2.2 eV too low. Three more were stopped unfinished.", "properties": {"electron barrier": {"bar": "missed, with an error in a change of substrate of 0.63 eV, against a bar of 0.40 and 1.31 for predicting no change", "least_change_taken_as_resolved": "0.65 eV"}, "hole barrier": {"bar": "missed, with an error in a change of substrate of 0.80 eV, against a bar of 0.40 and 1.71 for predicting no change", "least_change_taken_as_resolved": "0.8 eV"}}, "failed": {"a barrier's change between two metals on one substrate": "an error of 0.44 eV, against a bar of 0.40 and 0.38 for predicting no change", "work of separation": "an error in a change of 1.04 J/m², against a bar of 0.45 and 0.54 for predicting no change"}}, "known_limit": "Against measurements of liquid metals on crystals with a gap, this method's works of separation did worse than predicting no change. They are those of ideal, clean faces, and can be many times the measured ones, above all on diamond, SiC and nitrides. Where our DFT code holds a lanthanide's 4f shell in the core, it uses pslibrary's PAW files with an added f projector. That projector was set by agreement with VASP, so a repeat in VASP isn't wholly independent. Our DFT code often warns that a k-mesh, which is shifted off Γ, lacks the crystal's symmetry. For 107 bulk crystals with that warning, the HSE06 gaps were within 0.1 eV of VASP's. Its effect on the slabs is untested.", "warnings": ["The 4f electrons of Lu are held in the core, as for a trivalent atom, by pslibrary's PAW files with an added f projector that was set by agreement with VASP.", "Nothing tests how far the two crystals would react in time, or whether this interface could be grown. Other faces, endings or oxygen contents can give very different values."], "caution": "Some of these results are doubtful; see the notes after them.", "substrate": {"formula": "AgInTe2", "space_group": "I-42d", "lattice_lengths_A": [6.496, 6.496, 12.691], "face": "(110)", "cells_in_the_ending": 1, "outer_planes_before_relaxing": "AgInTe₂, AgInTe₂ at 2.3 Å", "on_the_relaxed_bare_face": "each element's outermost atom lies at a depth of 0.0 Å for Te, 1.1 Å for In and 1.2 Å for Ag", "hse06_gap_eV": 0.8, "r2scan_rvv10_gap_without_spin_orbit_coupling_eV": 0.55, "spin_orbit_coupling_included": true, "bare_ionisation_energy_eV": 5.24, "bare_electron_affinity_eV": 4.44}, "film": {"formula": "Lu", "space_group": "P6_3/mmc", "lattice_lengths_A": [3.5, 3.5, 5.46], "face": "(0001)", "cells_in_the_ending": 1, "outer_planes_before_relaxing": "Lu, Lu at 2.7 Å", "note": "The lattice lengths are the unstrained crystal's, and the bare levels the strained film's.", "bare_work_function_eV": 3.6}, "fit": "11 cells of Lu(0001) on 2 of AgInTe₂(110), with [5-4-10] along [1-10], in 116.6 Å² and 135 atoms; the film is strained by +2.7% and −2.7% in the plane and −0.1% along its normal", "values": {"electron_barrier_eV": -0.08, "hole_barrier_eV": 0.88, "work_of_separation_J_per_m2": 2.09, "shortest_distance_across_A": 2.87, "interface_dipole_eV": -0.76}, "standard_errors": {"electron_barrier_eV": 0.2, "hole_barrier_eV": 0.2, "interface_dipole_eV": 0.2}, "definitions": {"electron_barrier_eV": "The substrate's conduction edge less the Fermi level.", "hole_barrier_eV": "The Fermi level less the substrate's valence edge.", "work_of_separation_J_per_m2": "The energy to part the interface into two relaxed slabs, with the film still strained.", "shortest_distance_across_A": "The shortest distance between an atom of the substrate and one of the film.", "interface_dipole_eV": "How far joining raises the film's levels against the substrate's, from where a common vacuum level puts them.", "standard_errors": "Rough allowances for tied endings, a field in a slab, charge in r²SCAN's bands or a semimetal's gap on the k-mesh. They aren't statistical, and leave out the method's own error."}, "search": ["the learned potential PET-MAD, with D3's dispersion, relaxed 32 placings, and has a work of separation of 2.01 J/m² for this one", "AgInTe₂ ends, before relaxing and in one cell of its face, in AgInTe₂, AgInTe₂ at 2.3 Å", "Lu ends, before relaxing and in one cell of its face, in Lu, Lu at 2.7 Å"], "other_endings": [], "bonding": "shortest distance across 2.87 Å (Lu–Ag, the film's atom first); contacts within 1.17 times their covalent radii and 0.7 Å of both atoms' shortest: Lu–Ag 5.1 per nm² at 2.87–3.11 Å, Lu–Te 10.3 per nm² at 2.89–3.33 Å, Lu–In 6.0 per nm² at 2.95–3.64 Å", "structure": {"cell_A": [[5.388, 7.442, 0.0], [-10.28, 7.442, 0.0], [0.0, 0.0, 48.0]], "symbols": "Te Ag In Te Te Ag In Te Te Ag In Te Te Ag In Te Te Ag In Te Te Ag In Te Te Ag In Te Te Ag In Te Te Ag In Te Te Ag In Te Te Ag In Te Te Ag In Te Te Ag In Te Te Ag In Te Te Ag In Te Te Ag In Te Te Ag In Te Te Ag In Te Te Ag In Te Te Ag In Te Lu Lu Lu Lu Lu Lu Lu Lu Lu Lu Lu Lu Lu Lu Lu Lu Lu Lu Lu Lu Lu Lu Lu Lu Lu Lu Lu Lu Lu Lu Lu Lu Lu Lu Lu Lu Lu Lu Lu Lu Lu Lu Lu Lu Lu Lu Lu Lu Lu Lu Lu Lu Lu Lu Lu", "substrate_atoms": 80, "positions_from_the_learned_potential_A": [[-6.42, 10.29, 7.34], [0.92, 7.6, 8.09], [-1.62, 4.16, 8.03], [-1.25, 6.55, 6.83], [2.86, 6.51, 9.67], [-4.61, 14.59, 9.36], [2.59, 3.72, 9.66], [0.02, 2.61, 9.66], [-1.17, 6.5, 11.89], [-1.22, 3.72, 11.91], [-6.36, 7.44, 11.91], [-6.29, 10.25, 11.93], [0.07, 2.81, 14.19], [2.69, 3.72, 14.21], [-10.28, 7.44, 14.21], [2.74, 6.5, 14.23], [-6.31, 10.22, 16.48], [-6.36, 7.44, 16.5], [-1.22, 3.72, 16.5], [-1.15, 6.53, 16.52], [2.77, 6.53, 18.78], [5.39, 7.44, 18.8], [2.69, 3.72, 18.8], [0.05, 2.77, 18.82], [-1.17, 6.5, 21.08], [-1.22, 3.72, 21.1], [-6.36, 7.44, 21.1], [-6.29, 10.25, 21.12], [0.07, 2.81, 23.37], [2.69, 3.72, 23.39], [5.39, 7.44, 23.39], [2.74, 6.5, 23.41], [-6.41, 9.93, 25.53], [-6.34, 7.06, 25.91], [-1.29, 3.65, 25.61], [-1.34, 6.45, 25.77], [2.53, 7.07, 28.26], [-7.88, 7.9, 28.18], [-6.88, 10.8, 28.14], [0.1, 3.09, 28.04], [1.42, 10.29, 7.34], [-6.92, 7.6, 8.09], [-4.07, 11.6, 8.03], [-3.69, 13.99, 6.83], [-4.97, 6.51, 9.67], [-2.17, 7.15, 9.36], [0.14, 11.16, 9.66], [-2.43, 10.05, 9.66], [-3.62, 13.94, 11.89], [-3.67, 11.16, 11.91], [1.47, 7.44, 11.91], [-3.84, 2.81, 11.93], [-2.37, 10.25, 14.19], [0.25, 11.16, 14.21], [-2.45, 7.44, 14.21], [-5.09, 6.5, 14.23], [1.52, 10.22, 16.48], [1.47, 7.44, 16.5], [-3.67, 11.16, 16.5], [-8.98, 6.53, 16.52], [-5.07, 6.53, 18.78], [-2.45, 7.44, 18.8], [0.25, 11.16, 18.8], [-2.4, 10.22, 18.82], [-3.62, 13.94, 21.08], [-3.67, 11.16, 21.1], [1.47, 7.44, 21.1], [-3.84, 2.81, 21.12], [-2.37, 10.25, 23.37], [0.25, 11.16, 23.39], [-2.45, 7.44, 23.39], [-5.09, 6.5, 23.41], [1.55, 10.04, 25.5], [1.31, 7.23, 25.66], [-3.88, 11.12, 25.54], [-3.78, 13.92, 25.88], [-4.74, 5.91, 28.17], [-0.6, 7.6, 28.18], [1.01, 10.1, 28.21], [-3.27, 10.24, 28.19], [-5.0, 10.39, 41.17], [-5.43, 12.36, 38.53], [-4.99, 10.4, 35.82], [-5.37, 12.34, 33.19], [-5.01, 10.39, 30.61], [-1.66, 11.06, 41.17], [-7.48, 5.59, 38.53], [-1.66, 11.08, 35.82], [-7.48, 5.57, 33.06], [-1.46, 11.08, 30.36], [-6.02, 7.0, 41.17], [-6.45, 8.97, 38.53], [-6.02, 7.02, 35.82], [-6.49, 8.99, 33.2], [-6.14, 7.12, 30.47], [0.65, 8.36, 41.17], [0.23, 10.33, 38.53], [0.66, 8.37, 35.82], [0.26, 10.37, 33.19], [0.71, 8.38, 30.64], [-3.71, 4.3, 41.17], [-4.14, 6.27, 38.53], [-3.71, 4.31, 35.82], [-4.16, 6.34, 33.12], [-3.64, 4.42, 30.59], [-2.69, 7.68, 41.17], [-3.11, 9.65, 38.53], [-2.68, 7.7, 35.82], [-3.03, 9.61, 33.07], [-2.76, 7.74, 30.14], [2.97, 5.65, 41.17], [2.54, 7.62, 38.53], [2.97, 5.67, 35.82], [2.55, 7.62, 33.19], [3.05, 5.55, 30.65], [-1.4, 1.59, 41.17], [-1.82, 3.56, 38.53], [-1.39, 1.61, 35.82], [-1.75, 3.51, 33.06], [-1.49, 1.61, 30.21], [-0.37, 4.97, 41.17], [-0.8, 6.94, 38.53], [-0.37, 4.99, 35.82], [-0.87, 6.89, 33.09], [-0.3, 5.14, 30.25], [-3.98, 13.77, 41.17], [0.49, 0.86, 38.53], [-3.97, 13.79, 35.82], [0.44, 0.75, 33.05], [-3.98, 13.69, 30.27], [-8.34, 9.71, 41.17], [1.52, 4.24, 38.53], [-8.33, 9.73, 35.82], [1.47, 4.24, 33.14], [-8.41, 9.66, 30.53]], "relaxed_positions_A": [[-6.42, 10.29, 7.34], [0.92, 7.6, 8.09], [-1.62, 4.16, 8.03], [-1.25, 6.55, 6.83], [2.86, 6.51, 9.67], [-4.61, 14.59, 9.36], [2.59, 3.72, 9.66], [0.02, 2.61, 9.66], [-1.17, 6.5, 11.89], [-1.22, 3.72, 11.91], [-6.36, 7.44, 11.91], [-6.29, 10.25, 11.93], [0.07, 2.81, 14.19], [2.69, 3.72, 14.21], [-10.28, 7.44, 14.21], [2.74, 6.5, 14.23], [-6.31, 10.22, 16.48], [-6.36, 7.44, 16.5], [-1.22, 3.72, 16.5], [-1.15, 6.53, 16.52], [2.77, 6.53, 18.78], [5.39, 7.44, 18.8], [2.69, 3.72, 18.8], [0.05, 2.77, 18.82], [-1.17, 6.5, 21.08], [-1.22, 3.72, 21.1], [-6.36, 7.44, 21.1], [-6.29, 10.25, 21.12], [0.07, 2.81, 23.37], [2.69, 3.72, 23.39], [5.39, 7.44, 23.39], [2.74, 6.5, 23.41], [-6.41, 9.95, 25.54], [-6.34, 7.08, 25.93], [-1.3, 3.64, 25.65], [-1.34, 6.46, 25.78], [2.63, 7.11, 28.26], [-7.93, 7.89, 28.24], [-6.78, 10.79, 28.18], [0.17, 3.06, 28.04], [1.42, 10.29, 7.34], [-6.92, 7.6, 8.09], [-4.07, 11.6, 8.03], [-3.69, 13.99, 6.83], [-4.97, 6.51, 9.67], [-2.17, 7.15, 9.36], [0.14, 11.16, 9.66], [-2.43, 10.05, 9.66], [-3.62, 13.94, 11.89], [-3.67, 11.16, 11.91], [1.47, 7.44, 11.91], [-3.84, 2.81, 11.93], [-2.37, 10.25, 14.19], [0.25, 11.16, 14.21], [-2.45, 7.44, 14.21], [-5.09, 6.5, 14.23], [1.52, 10.22, 16.48], [1.47, 7.44, 16.5], [-3.67, 11.16, 16.5], [-8.98, 6.53, 16.52], [-5.07, 6.53, 18.78], [-2.45, 7.44, 18.8], [0.25, 11.16, 18.8], [-2.4, 10.22, 18.82], [-3.62, 13.94, 21.08], [-3.67, 11.16, 21.1], [1.47, 7.44, 21.1], [-3.84, 2.81, 21.12], [-2.37, 10.25, 23.37], [0.25, 11.16, 23.39], [-2.45, 7.44, 23.39], [-5.09, 6.5, 23.41], [1.52, 10.07, 25.52], [1.3, 7.27, 25.67], [-3.89, 11.15, 25.54], [-3.77, 13.95, 25.86], [-4.75, 5.94, 28.2], [-0.54, 7.5, 28.27], [1.03, 10.1, 28.26], [-3.28, 10.29, 28.2], [-5.06, 10.33, 41.21], [-5.48, 12.3, 38.58], [-5.05, 10.34, 35.87], [-5.43, 12.32, 33.25], [-5.02, 10.45, 30.64], [-1.72, 11.0, 41.21], [-7.53, 5.53, 38.58], [-1.71, 11.02, 35.87], [-7.53, 5.56, 33.05], [-1.48, 11.11, 30.38], [-6.08, 6.94, 41.21], [-6.51, 8.91, 38.58], [-6.08, 6.96, 35.87], [-6.5, 8.98, 33.25], [-6.17, 7.14, 30.49], [0.6, 8.3, 41.21], [0.17, 10.27, 38.58], [0.6, 8.31, 35.87], [0.21, 10.34, 33.24], [0.75, 8.43, 30.67], [-3.77, 4.24, 41.21], [-4.19, 6.21, 38.58], [-3.76, 4.25, 35.87], [-4.19, 6.29, 33.19], [-3.65, 4.43, 30.62], [-2.74, 7.62, 41.21], [-3.17, 9.59, 38.58], [-2.74, 7.64, 35.87], [-3.06, 9.57, 33.06], [-2.74, 7.8, 30.08], [2.91, 5.59, 41.21], [2.48, 7.56, 38.58], [2.92, 5.61, 35.87], [2.5, 7.58, 33.26], [3.02, 5.52, 30.64], [-1.45, 1.53, 41.21], [-1.88, 3.5, 38.58], [-1.45, 1.55, 35.87], [-1.82, 3.48, 33.09], [-1.46, 1.65, 30.2], [-0.43, 4.91, 41.21], [-0.85, 6.88, 38.58], [-0.42, 4.93, 35.87], [-0.9, 6.88, 33.09], [-0.31, 5.09, 30.23], [-4.03, 13.71, 41.21], [0.43, 0.79, 38.58], [-4.03, 13.73, 35.87], [0.41, 0.76, 33.05], [-4.01, 13.71, 30.27], [-8.39, 9.65, 41.21], [1.46, 4.18, 38.58], [-8.39, 9.67, 35.87], [1.43, 4.23, 33.15], [-8.38, 9.66, 30.57]], "largest_force_eV_per_A": 0.035}, "notes_on_the_results": {"warnings": ["The Fermi level has reached r²SCAN's own conduction band, whose carriers hold it back, so the barriers are less sure. The edges are read just behind the relaxed atoms.", "A negative barrier's size isn't reliable, since the edges were corrected after the charge had settled, and the k-mesh misses the band's extremum. It means that there is little or no barrier, and that the other is about the gap.", "The joined cell has rearranged, moving an atom of Ag in AgInTe₂ by 2.4 Å, and another search could end elsewhere."]}, "run_times": ["structure search with the learned potential PET-MAD and D3 (135 atoms): 282 s on 16 vCPUs (AMD EPYC).", "r²SCAN+rVV10 potentials and edges of a bulk crystal in our DFT code (8 atoms): 6 s on 16 vCPUs (AMD EPYC).", "HSE06 band edges of a bulk crystal in our DFT code (8 atoms): 16 s on 16 vCPUs (AMD EPYC).", "r²SCAN+rVV10 relaxation of a slab in our DFT code, 2 runs (55 to 135 atoms): 330 to 6,284 s each on 16 vCPUs (Intel Xeon).", "r²SCAN+rVV10 single point of a slab in our DFT code (135 atoms): 1,565 s on 60 vCPUs (Intel Xeon).", "r²SCAN+rVV10 relaxation of a slab in our DFT code (80 atoms): 149 s on 16 vCPUs (Intel Xeon).", "r²SCAN+rVV10 single point of a slab in our DFT code (80 atoms): 254 s on 16 vCPUs (Intel Xeon).", "r²SCAN+rVV10 single point of a slab in our DFT code (55 atoms): 346 s on 16 vCPUs (Intel Xeon)."]}